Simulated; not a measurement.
{"capacitor": "A film of polar (Pca2₁) Hf₀.₅Zr₀.₅O₂ (001), 8 cation planes thick, at the polar bulk's lattice, between Au(111) electrodes, polarised upwards, with one O moved from the film's outermost layer into the electrode at the bottom face", "model": "It's a periodic stack at 0 K, which starts as one domain with abrupt, coherent interfaces, though the search may move their outermost anions. One slab of the electrode joins the film's top to the next image's bottom, which shorts the capacitor. The cell's area is 79.2 Å², each plane has 6 of the film's cations, and the electrodes are strained onto it. The alloy is one ordered arrangement, with the same composition in every layer, so its gap can differ from a random alloy's. Unless a change is named, the film starts stoichiometric, with each face ending in half of a plane of O, one for each outermost cation. Polarisation is counted from the cubic fluorite's, with every O kept between its two planes of cations.", "method": "Plane-wave PAW DFT in VASP 6.6.1 at 520 eV, with 2 irreducible k-points, Gaussian smearing of 0.15 eV and no spin. For each face the learned potential PET-MAD proposed structures, from a basin-hopping search of the registry and the outermost atoms' places, at one orientation of the electrode. Where it found several low ones, they were ranked by three DFT steps each, in a film of 6 cation planes whose middle was held as in the bulk. The whole stack's atoms and its third cell vector were then relaxed in r²SCAN+rVV10, with PET-MAD proposing the steps. Every other method is a single point on that structure. In that relaxed stack PET-MAD tried 18 anions to take and 24 places for the atom. After three DFT steps its best starts had 0.00 eV and 0.08 eV over the one that was relaxed in r²SCAN+rVV10, as a neutral cell. The defect repeats every 79 Å² (1.3×10¹⁴ cm⁻²), with its nearest image 5.2 Å away. A defect can trade electrons with the electrodes, and a charged one is then a sheet of charge, which can cost more than a dilute one would. No atom enters or leaves the cell. Where atoms took each other's sites, the defect is given where it ended. The emptied site is carried with the cation planes beside it. The bands' shifts are those of the electrostatic potential at the cations. A barrier is the distance from the Fermi level to the film's band edge, extrapolated to its outermost cations along the straight line of the electrostatic potential at its middle's atoms, whose slope is the field. In a polar (001) fluorite that line is fitted with a tail from each face, which falls to 31% a plane, so its field is the one that the middle would have without the faces' distortions. r²SCAN+rVV10's edges are those of a crystal that repeats the film's middle, on a Γ-centred mesh and without spin–orbit coupling. A layer's offset is null where it lacks a fifth or more of the bulk's anions. The outermost layer has the O on both sides of the outermost cations.", "known_errors": "Against measurements of which electrode takes more oxygen from Hf₀.₅Zr₀.₅O₂, three of four pairs are in the right order, which just misses our mark. TiN rightly comes before RuO₂, Mo and Pt, but W wrongly comes after Pt, by 0.3 eV (9%). Faces of nearly the same energy can have very different barriers, and the search can miss a lower one. Between HfO₂, Hf₀.₅Zr₀.₅O₂ and ZrO₂ on one electrode, beyond the usual shift between those films, 30% of the barriers differed by over 0.25 eV (14% of their mean), and the worst by 2.5 eV, which can reverse the change on switching. So such a difference may come from the face that was found, and not from the film or electrode.", "numerical_checks": "The relaxation took 21 DFT points, and left a largest force of 0.034 eV/Å. A single point with spin ended with no moment over 0.05 µB.", "doubts": ["Some of these results are doubtful; see the notes after them."], "the_film's_bulk": {"lattice": "stress-free", "atoms_in_its_cell": 12, "that_cell's_r²SCAN+rVV10_edges_A": [5.245, 5.035, 5.057], "angles_deg": [90.0, 90.0, 90.0], "gaps_eV": {"r²SCAN+rVV10": 4.59, "PBEsol": 4.03, "LDA": 3.97, "RPBE": 4.14, "TASK": 5.33, "HSE06": 5.75}, "the_polar_phase's_r²SCAN+rVV10_polarisation_across_the_film_uC_per_cm2": 54.7, "its_PBEsol_optical_permittivity": 5.22}, "the_electrodes": {"crystal": "fcc Au", "face": "Au(111)", "r²SCAN+rVV10_bulk_a_b_c_A": [4.112, 4.112, 4.112], "principal_strains_to_fit_the_film_percent": [4.1, 3.9], "atomic_planes": 5, "atoms_in_its_first_plane": {"Au": 10}}, "energy_to_make_it_eV": {"r²SCAN+rVV10": 3.45, "PBEsol": 3.22, "LDA": 3.08, "RPBE": 3.74, "the_methods_agree_in_sign": "yes", "PBEsol_on_a_finer_k-mesh": 3.06}, "without_the_defect": {"outcome": "It stays polar, with 102% of the bulk's polarisation across its middle.", "r²SCAN+rVV10_barriers_at_the_bottom_and_top_eV": {"for_electrons": [2.89, 3.02], "for_holes": [1.79, 1.66]}, "r²SCAN+rVV10_upward_field_MV_per_cm": 0.7}, "r²SCAN+rVV10_surroundings": {"the_emptied_site": {"height_above_the_bottom_cation_plane_A": -1.26, "its_nearest_atoms_before_A": "Zr 2.04; Hf 2.07; Au 2.12; O 2.48; O 2.84; O 2.87", "and_after_A": "Au 1.88; Zr 2.04; O 2.16; Hf 2.68; O 2.71; O 2.91"}, "the_moved_or_added_atom": {"height_above_the_bottom_cation_plane_A": -4.46, "its_nearest_atoms_A": "Au 1.98; Au 2.21; Au 2.31; Au 2.33", "Bader_charge_e": -0.84, "depth_past_the_electrode's_first_plane_of_metal_A": 1.17}, "electrons_that_the_electrode's_own_atoms_gain_at_the_bottom_and_top_by_Bader": [-0.14, 0.36], "cation_planes_from_the_bottom": {"height_A": [0.0, 2.64, 5.23, 7.74, 10.26, 12.76, 15.22, 17.54], "cations'_offset_above_their_layer's_anions_A": [null, 0.42, 0.38, 0.35, 0.36, 0.37, 0.4, null], "that_offset_in_the_bulk_A": [0.29, 0.29, 0.29, 0.29, 0.29, 0.29, 0.29, 0.29], "states_at_the_Fermi_level_per_eV_and_cation": [0.012, 0.00084, 8e-05, 8.4e-06, 3.7e-05, 0.00038, 0.0034, 0.054], "cations'_mean_Bader_charge_e": [2.6, 2.67, 2.67, 2.67, 2.67, 2.68, 2.67, 2.54], "that_offset_without_the_defect_A": [null, 0.37, 0.29, 0.3, 0.3, 0.31, 0.35, null], "the_defect's_shift_of_the_bands_against_the_Fermi_level_eV": [-0.77, -0.82, -0.65, -0.47, -0.29, -0.14, -0.06, -0.08]}}, "r²SCAN+rVV10_structure": {"formula": "O96Hf24Zr24Au50", "cell_A": [[5.245, 0.0, 0.0], [0.005, 15.105, 0.0], [0.124, 1.581, 32.606]], "only_these_atoms_are_printed": "those within 4.5 Å of the defect", "the_emptied_site_x_y_z_A": [3.59, 1.44, -1.26], "atoms_x_y_z_A": "Au 2.62 6.78 -7.72; Au 5.16 5.32 -7.68; Au 2.55 3.85 -7.67; Au 1.89 8.50 -5.67; Au 4.35 0.72 -5.63; Au 4.49 7.15 -5.61; Au 4.36 3.57 -5.53; Au 1.81 2.28 -5.53; Au 1.44 5.36 -5.37; O 3.45 5.41 -4.46; Au 0.89 0.59 -3.48; Au 3.55 8.73 -3.43; Au 3.53 14.30 -3.37; Au 0.90 7.34 -3.33; Au 0.60 3.47 -3.31; Au 3.38 2.00 -3.04; Au 3.75 5.60 -2.51; O 0.86 0.42 -1.23; O 1.05 3.49 -1.14; O 3.68 13.34 -1.00; O 3.97 5.80 -0.45; Zr 1.88 1.82 -0.22; Hf 4.88 14.60 0.05; Hf 0.29 4.68 0.22; O 3.29 0.67 0.73; O 1.18 13.50 1.00; O 0.60 1.07 1.16; O 1.65 3.38 1.36; O 4.29 3.66 1.38; O 3.93 13.41 1.54; Zr 2.78 14.86 2.65; Hf 0.20 2.41 2.69"}, "notes_on_the_results": {"doubts": ["In this stack, the bottom electrode's plane 1, counted from the film, rearranged, with atoms 0.4 Å (rms) from its crystal's sites.", "In this stack, the top electrode's plane 1, counted from the film, rearranged, with atoms 0.4 Å (rms) from its crystal's sites.", "In the capacitor that it's compared with, the top electrode's plane 1, counted from the film, rearranged, with atoms 0.5 Å (rms) from its crystal's sites.", "Atoms of the film over 6 Å from the defect moved by up to 0.9 Å, so the energy includes a change in the film itself.", "At one face or both, the electrode's atoms moved by a median of up to 0.5 Å against the film, so the energy includes its sliding or rearranging."]}, "run_times": ["r²SCAN+rVV10 relaxation of the film's bulk crystal in VASP (12 atoms): 974 s on 32 vCPUs (AMD EPYC).", "r²SCAN+rVV10, PBEsol, LDA, RPBE, TASK band edges of the film's bulk crystal in VASP (12 atoms): 110 s on 32 vCPUs (AMD EPYC).", "HSE06 band edges of the film's bulk crystal in VASP (12 atoms): 2,856 s on 32 vCPUs (AMD EPYC).", "r²SCAN+rVV10 Berry phases and PBEsol optical permittivity of the film's bulk crystal in VASP (12 atoms): 1,084 s on 32 vCPUs (AMD EPYC).", "r²SCAN+rVV10 relaxation of an electrode's bulk crystal in VASP (4 atoms): 206 s on 16 vCPUs (AMD EPYC).", "search for an interface's structure with the learned potential PET-MAD, 2 runs (122 atoms): 527 to 661 s each on 32 vCPUs (AMD EPYC, Intel Xeon).", "first relaxation of a capacitor with the learned potential PET-MAD, 8 runs (158 to 194 atoms): 21 to 34 s each on 8 vCPUs (AMD EPYC, Intel Xeon).", "r²SCAN+rVV10 relaxation of a capacitor in VASP, with steps from PET-MAD, 13 runs (158 to 194 atoms): 1,959 to 8,587 s each on 32 vCPUs (AMD EPYC, Intel Xeon).", "search for a defect's site with the learned potential PET-MAD (194 atoms): 411 s on 32 vCPUs (AMD EPYC).", "r²SCAN+rVV10 single point of a capacitor in VASP, with Bader charges by critic2, 2 runs (194 atoms): 1,634 to 1,910 s each on 32 vCPUs (AMD EPYC).", "PBEsol, LDA, RPBE single points of a capacitor in VASP, 2 runs (194 atoms): 2,126 to 2,134 s each on 32 vCPUs (AMD EPYC, Intel Xeon).", "PBEsol single point of a capacitor in VASP, 2 runs (194 atoms): 1,895 to 1,897 s each on 32 vCPUs (AMD EPYC, Intel Xeon).", "r²SCAN+rVV10 single point of a capacitor with spin in VASP, 2 runs (194 atoms): 4,822 to 4,937 s each on 32 vCPUs (AMD EPYC).", "TASK single point of a capacitor in VASP (194 atoms): 1,169 s on 32 vCPUs (Intel Xeon).", "r²SCAN+rVV10 band edges and Berry phase of a crystal that repeats the film's middle in VASP (12 atoms): 423 s on 32 vCPUs (AMD EPYC)."]}